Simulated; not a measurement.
{"material": "P4/nmm SnO(001) on P-4m2 AlInAs₂(001) [zincblende (100)]", "family": "junctions of semiconductors and insulators", "design": {"substrate": "AlInAs2", "film": "SnO", "fit": 1}, "method": "One abrupt interface between two stoichiometric slabs in vacuum, at 0 K, with the film strained to the substrate. Indices are on the axes of each space group's standard setting. Each crystal was relaxed beforehand in r²SCAN+rVV10 in VASP. The learned potential PET-MAD ranked its faces and endings, and with D3 chose the arrangement, and but for magnetic metals and some other magnets set the film's thinning and inner displacements and each slab's far face, which DFT holds as they are. r²SCAN+rVV10 in our DFT code (PAW, 480 eV, dipole correction) relaxed up to 6 Å on each side of the interface, and the same atoms of each slab alone, for up to three pairs of endings. The values are those of the pair with the highest work of separation less the cost of its two cuts, which is the potential's less what the bare slabs gain in DFT. Band edges are those of the unstrained bulk crystals in HSE06, plus any spin–orbit shift from r²SCAN in VASP, lined up by the atoms' potentials in each slab's middle, and followed to the interface along any field there.", "check_against_measurements": {"summary": "The valence offsets were compared with published measurements on 103 pairs, whatever face was measured, and the conduction offsets on 40, many of them derived from measured gaps. They were 0.91 and 0.93 eV off (root mean square). Half of the valence offsets were within 0.38 eV, but 19 missed by over 1 eV, and the worst by 3.9 eV. Sorted afterwards, those with a face that is said to be made neutral by a partly filled plane, or with a warning of a field, did no better than predicting no change, and those with a gap of over 6 eV were about 1.2 eV off. The work and the dipole are unchecked. About a fifth of the library was added after this comparison: most of its magnets, ordered alloys and semimetals, every crystal of over 24 atoms, and those with Pr, Nd or a noble gas.", "properties": {"valence offset": {"bar": "missed, with a mean error in a change of 0.92 eV, against a bar of 0.35 and 1.76 for predicting no change", "least_change_taken_as_resolved": "0.95 eV"}, "conduction offset": {"bar": "missed, with a mean error in a change of 0.70 eV, against a bar of 0.35 and 1.42 for predicting no change", "least_change_taken_as_resolved": "0.95 eV"}}}, "warnings": ["Under this face, AlInAs₂'s ordered cell has planes with unlike shares of In and Al, where a random alloy's are alike. So its bare levels and the values belong to this ordering and ending, and needn't be the alloy's.", "AlInAs₂ is a small ordered cell, which stands for a crystal whose mixed atoms are usually disordered. Its gap and band edges may differ from a random one's by a few tenths of an eV.", "Nothing tests how far the two crystals would react in time, or whether this interface could be grown. Other faces, endings or oxygen contents can give very different values."], "caution": "Some of these results are doubtful; see the notes after them.", "substrate": {"formula": "AlInAs2", "space_group": "P-4m2", "lattice_lengths_A": [4.14, 4.14, 5.898], "face": "(001)", "cells_in_the_ending": 2, "outer_planes_before_relaxing": "In, As₂ at 1.6 Å, Al₂ at 2.9 Å", "on_the_relaxed_bare_face": "each element's outermost atom lies at a depth of 0.0 Å for In, 0.3 Å for As and 1.7 Å for Al", "hse06_gap_eV": 1.4, "r2scan_rvv10_gap_without_spin_orbit_coupling_eV": 1.22, "spin_orbit_coupling_included": true, "bare_ionisation_energy_eV": 4.91, "bare_electron_affinity_eV": 3.52}, "film": {"formula": "SnO", "space_group": "P4/nmm", "lattice_lengths_A": [3.797, 3.797, 4.771], "face": "(001)", "cells_in_the_ending": 1, "outer_planes_before_relaxing": "Sn, O₂ at 1.2 Å, Sn at 2.3 Å", "on_the_relaxed_bare_face": "each element's outermost atom lies at a depth of 0.0 Å for Sn and 1.2 Å for O", "note": "The lattice lengths are the unstrained crystal's, and the bare levels the strained film's.", "hse06_gap_eV": 0.24, "r2scan_rvv10_gap_without_spin_orbit_coupling_eV": -0.01, "spin_orbit_coupling_included": true, "bare_ionisation_energy_eV": 4.39, "bare_electron_affinity_eV": 4.15}, "fit": "5 cells of SnO(001) on 4 of AlInAs₂(001), with [2-10] along [010], in 68.6 Å² and 164 atoms; the film is strained by −2.5% and −2.5% in the plane and +2.1% along its normal", "values": {"valence_offset_eV": 0.03, "conduction_offset_eV": -1.13, "work_of_separation_J_per_m2": 0.27, "shortest_distance_across_A": 3.37, "interface_dipole_eV": -0.49, "alignment": "between types I and II, as the two valence edges are nearly level"}, "standard_errors": {}, "definitions": {"valence_offset_eV": "The film's valence edge less the substrate's.", "conduction_offset_eV": "The film's conduction edge less the substrate's.", "work_of_separation_J_per_m2": "The energy to part the interface into two relaxed slabs, with the film still strained.", "shortest_distance_across_A": "The shortest distance between an atom of the substrate and one of the film.", "interface_dipole_eV": "How far joining raises the film's levels against the substrate's, from where a common vacuum level puts them."}, "search": ["the learned potential PET-MAD, with D3's dispersion, relaxed 32 placings, and has a work of separation of 0.27 J/m² for this one", "AlInAs₂(001) is made neutral by a partly filled outer plane, and ends, before relaxing and in 2 cells of its face, in In, As₂ at 1.6 Å, Al₂ at 2.9 Å", "SnO ends, before relaxing and in one cell of its face, in Sn, O₂ at 1.2 Å, Sn at 2.3 Å", "AlInAs₂'s indices are on its ordered cell's axes, and its (001) is the (100) face of its parent zincblende"], "other_endings": [], "bonding": "shortest distance across 3.37 Å (Sn–In, the film's atom first); contacts within 1.17 times their covalent radii and 0.7 Å of both atoms' shortest: none", "structure": {"cell_A": [[0.0, 8.28, 0.0], [-8.28, 0.0, 0.0], [0.0, 0.0, 60.48]], "symbols": "In As As Al Al As As In In As As Al Al As As In In As As Al Al As As In In As As Al Al As As In In As As Al Al As As In In As As Al Al As As In In As As Al Al As As In In As As Al Al As As In Sn O O Sn Sn O O Sn Sn O O Sn Sn O O Sn Sn O O Sn Sn O O Sn Sn O O Sn Sn O O Sn Sn O O Sn Sn O O Sn Sn O O Sn Sn O O Sn Sn O O Sn Sn O O Sn Sn O O Sn Sn O O Sn Sn O O Sn Sn O O Sn Sn O O Sn Sn O O Sn Sn O O Sn Sn O O Sn Sn O O Sn Sn O O Sn Sn O O Sn", "substrate_atoms": 64, "positions_from_the_learned_potential_A": [[-0.0, 0.01, 7.02], [-8.28, 5.82, 7.22], [-0.0, 2.47, 7.22], [-6.21, 2.07, 8.65], [-6.21, 6.21, 8.65], [-6.19, 4.14, 10.02], [-2.09, 4.14, 10.02], [0.0, 0.0, 11.62], [0.0, 4.14, 11.62], [0.0, 6.21, 13.22], [0.0, 2.07, 13.22], [-6.21, 2.07, 14.57], [-6.21, 6.21, 14.57], [-6.21, 4.14, 15.92], [-2.07, 4.14, 15.92], [0.0, 0.0, 17.52], [0.0, 4.14, 17.52], [0.0, 6.21, 19.12], [0.0, 2.07, 19.12], [-6.21, 2.07, 20.47], [-6.21, 6.21, 20.47], [-6.21, 4.14, 21.81], [-2.07, 4.14, 21.81], [0.0, 0.0, 23.41], [0.0, 4.14, 23.41], [-8.28, 6.2, 25.04], [-0.01, 2.09, 25.04], [-6.19, 1.96, 26.38], [-6.16, 6.19, 26.38], [-5.82, 4.04, 27.76], [-2.51, 4.24, 27.75], [-0.02, 4.14, 27.9], [-4.14, 4.15, 7.02], [-4.14, 1.68, 7.22], [-4.14, 6.61, 7.22], [-2.07, 6.21, 8.65], [-2.07, 2.07, 8.65], [-2.05, 8.28, 10.02], [-6.23, 8.28, 10.02], [-4.14, 4.14, 11.62], [-4.14, 0.0, 11.62], [-4.14, 2.07, 13.22], [-4.14, 6.21, 13.22], [-2.07, 6.21, 14.57], [-2.07, 2.07, 14.57], [-2.07, 0.0, 15.92], [-6.21, 0.0, 15.92], [-4.14, 4.14, 17.52], [-4.14, 0.0, 17.52], [-4.14, 2.07, 19.12], [-4.14, 6.21, 19.12], [-2.07, 6.21, 20.47], [-2.07, 2.07, 20.47], [-2.07, 0.0, 21.81], [-6.21, 0.0, 21.81], [-4.14, 4.14, 23.41], [-4.14, 0.0, 23.41], [-4.16, 2.05, 24.98], [-4.14, 6.23, 24.98], [-2.11, 6.32, 26.38], [-2.14, 2.09, 26.38], [-1.74, 0.1, 27.8], [-6.53, 8.19, 27.8], [-4.13, 0.01, 28.72], [-4.07, 4.21, 53.46], [-5.72, 3.38, 52.27], [-3.24, 2.55, 52.26], [-4.9, 1.72, 51.08], [-4.07, 4.2, 48.47], [-5.72, 3.37, 47.29], [-3.24, 2.54, 47.29], [-4.89, 1.72, 46.11], [-4.07, 4.2, 43.6], [-5.72, 3.37, 42.42], [-3.24, 2.54, 42.42], [-4.89, 1.72, 41.24], [-4.07, 4.2, 38.73], [-5.72, 3.37, 37.55], [-3.24, 2.54, 37.55], [-4.89, 1.72, 36.37], [-4.06, 4.19, 33.55], [-5.65, 3.4, 32.24], [-3.18, 2.49, 32.44], [-4.8, 1.69, 31.25], [-0.75, 5.86, 53.46], [-2.41, 5.03, 52.27], [-8.21, 4.21, 52.26], [-1.58, 3.38, 51.08], [-0.75, 5.85, 48.47], [-2.41, 5.03, 47.29], [-8.21, 4.2, 47.29], [-1.58, 3.37, 46.11], [-0.75, 5.85, 43.6], [-2.41, 5.03, 42.42], [-8.21, 4.2, 42.42], [-1.58, 3.37, 41.24], [-0.75, 5.85, 38.73], [-2.41, 5.03, 37.55], [-8.21, 4.2, 37.55], [-1.58, 3.37, 36.37], [-0.82, 5.86, 33.61], [-2.46, 5.0, 32.27], [-8.19, 4.21, 32.49], [-1.5, 3.27, 31.26], [-2.41, 0.89, 53.46], [-4.07, 0.07, 52.27], [-1.58, 7.52, 52.26], [-3.24, 6.69, 51.08], [-2.41, 0.89, 48.47], [-4.07, 0.06, 47.29], [-1.58, 7.51, 47.29], [-3.24, 6.68, 46.11], [-2.41, 0.89, 43.6], [-4.07, 0.06, 42.42], [-1.58, 7.51, 42.42], [-3.24, 6.68, 41.24], [-2.41, 0.89, 38.73], [-4.07, 0.06, 37.55], [-1.58, 7.51, 37.55], [-3.24, 6.68, 36.37], [-2.39, 0.84, 33.67], [-4.07, 0.07, 32.5], [-1.67, 7.48, 32.38], [-3.33, 6.71, 31.29], [-7.38, 2.55, 53.46], [-0.76, 1.72, 52.27], [-6.55, 0.89, 52.26], [-8.21, 0.07, 51.08], [-7.38, 2.54, 48.47], [-0.75, 1.72, 47.29], [-6.55, 0.89, 47.29], [-8.21, 0.06, 46.11], [-7.38, 2.54, 43.6], [-0.75, 1.72, 42.42], [-6.55, 0.89, 42.42], [-8.21, 0.06, 41.24], [-7.38, 2.54, 38.73], [-0.75, 1.72, 37.55], [-6.55, 0.89, 37.55], [-8.21, 0.06, 36.37], [-7.29, 2.55, 33.6], [-0.69, 1.66, 32.59], [-6.47, 0.94, 32.35], [-8.21, 0.07, 31.23], [-5.72, 7.52, 53.46], [-7.38, 6.69, 52.27], [-4.9, 5.86, 52.26], [-6.55, 5.03, 51.08], [-5.72, 7.51, 48.47], [-7.38, 6.68, 47.29], [-4.89, 5.86, 47.29], [-6.55, 5.03, 46.11], [-5.72, 7.51, 43.6], [-7.38, 6.68, 42.42], [-4.89, 5.86, 42.42], [-6.55, 5.03, 41.24], [-5.72, 7.51, 38.73], [-7.38, 6.68, 37.55], [-4.89, 5.86, 37.55], [-6.55, 5.03, 36.37], [-5.75, 7.58, 33.67], [-7.44, 6.76, 32.57], [-4.94, 5.91, 32.49], [-6.6, 5.14, 31.25]], "relaxed_positions_A": [[-0.0, 0.01, 7.02], [-8.28, 5.82, 7.22], [-0.0, 2.47, 7.22], [-6.21, 2.07, 8.65], [-6.21, 6.21, 8.65], [-6.19, 4.14, 10.02], [-2.09, 4.14, 10.02], [0.0, 0.0, 11.62], [0.0, 4.14, 11.62], [0.0, 6.21, 13.22], [0.0, 2.07, 13.22], [-6.21, 2.07, 14.57], [-6.21, 6.21, 14.57], [-6.21, 4.14, 15.92], [-2.07, 4.14, 15.92], [0.0, 0.0, 17.52], [0.0, 4.14, 17.52], [0.0, 6.21, 19.12], [0.0, 2.07, 19.12], [-6.21, 2.07, 20.47], [-6.21, 6.21, 20.47], [-6.21, 4.14, 21.81], [-2.07, 4.14, 21.81], [0.0, 0.0, 23.41], [0.0, 4.14, 23.41], [-8.28, 6.2, 25.03], [0.01, 2.08, 25.03], [-6.18, 2.01, 26.38], [-6.18, 6.2, 26.4], [-5.79, 4.07, 27.8], [-2.51, 4.2, 27.79], [-0.01, 4.13, 28.04], [-4.14, 4.15, 7.02], [-4.14, 1.68, 7.22], [-4.14, 6.61, 7.22], [-2.07, 6.21, 8.65], [-2.07, 2.07, 8.65], [-2.05, 8.28, 10.02], [-6.23, 8.28, 10.02], [-4.14, 4.14, 11.62], [-4.14, 0.0, 11.62], [-4.14, 2.07, 13.22], [-4.14, 6.21, 13.22], [-2.07, 6.21, 14.57], [-2.07, 2.07, 14.57], [-2.07, 0.0, 15.92], [-6.21, 0.0, 15.92], [-4.14, 4.14, 17.52], [-4.14, 0.0, 17.52], [-4.14, 2.07, 19.12], [-4.14, 6.21, 19.12], [-2.07, 6.21, 20.47], [-2.07, 2.07, 20.47], [-2.07, 0.0, 21.81], [-6.21, 0.0, 21.81], [-4.14, 4.14, 23.41], [-4.14, 0.0, 23.41], [-4.13, 2.05, 24.99], [-4.15, 6.23, 24.99], [-2.11, 6.27, 26.38], [-2.1, 2.08, 26.38], [-1.68, 0.05, 27.83], [-6.58, 8.23, 27.84], [-4.13, 0.02, 28.5], [-4.07, 4.21, 53.36], [-5.72, 3.38, 52.16], [-3.24, 2.56, 52.16], [-4.89, 1.73, 50.98], [-4.06, 4.2, 48.37], [-5.72, 3.38, 47.19], [-3.24, 2.55, 47.19], [-4.89, 1.72, 46.0], [-4.06, 4.2, 43.5], [-5.72, 3.38, 42.31], [-3.24, 2.55, 42.31], [-4.89, 1.72, 41.13], [-4.06, 4.2, 38.63], [-5.72, 3.38, 37.44], [-3.24, 2.55, 37.44], [-4.89, 1.72, 36.26], [-4.06, 4.19, 33.65], [-5.68, 3.39, 32.4], [-3.19, 2.51, 32.53], [-4.83, 1.7, 31.34], [-0.75, 5.87, 53.36], [-2.41, 5.04, 52.16], [-8.21, 4.21, 52.16], [-1.58, 3.38, 50.98], [-0.75, 5.86, 48.37], [-2.41, 5.03, 47.19], [-8.2, 4.2, 47.19], [-1.58, 3.38, 46.0], [-0.75, 5.86, 43.5], [-2.41, 5.03, 42.31], [-8.2, 4.2, 42.31], [-1.58, 3.38, 41.13], [-0.75, 5.86, 38.63], [-2.41, 5.03, 37.44], [-8.2, 4.2, 37.44], [-1.58, 3.38, 36.26], [-0.81, 5.87, 33.72], [-2.44, 5.0, 32.42], [-8.2, 4.21, 32.62], [-1.5, 3.3, 31.37], [-2.41, 0.9, 53.36], [-4.07, 0.07, 52.16], [-1.58, 7.52, 52.16], [-3.24, 6.7, 50.98], [-2.41, 0.89, 48.37], [-4.06, 0.06, 47.19], [-1.58, 7.52, 47.19], [-3.24, 6.69, 46.0], [-2.41, 0.89, 43.5], [-4.06, 0.06, 42.31], [-1.58, 7.52, 42.31], [-3.24, 6.69, 41.13], [-2.41, 0.89, 38.63], [-4.06, 0.06, 37.44], [-1.58, 7.52, 37.44], [-3.24, 6.69, 36.26], [-2.4, 0.86, 33.75], [-4.07, 0.06, 32.57], [-1.65, 7.5, 32.49], [-3.3, 6.7, 31.36], [-7.38, 2.55, 53.36], [-0.76, 1.73, 52.16], [-6.55, 0.9, 52.16], [-8.21, 0.07, 50.98], [-7.38, 2.55, 48.37], [-0.75, 1.72, 47.19], [-6.55, 0.89, 47.19], [-8.2, 0.06, 46.0], [-7.38, 2.55, 43.5], [-0.75, 1.72, 42.31], [-6.55, 0.89, 42.31], [-8.2, 0.06, 41.13], [-7.38, 2.55, 38.63], [-0.75, 1.72, 37.44], [-6.55, 0.89, 37.44], [-8.2, 0.06, 36.26], [-7.31, 2.54, 33.71], [-0.7, 1.67, 32.65], [-6.49, 0.92, 32.48], [-8.21, 0.07, 31.33], [-5.72, 7.52, 53.36], [-7.38, 6.7, 52.16], [-4.9, 5.87, 52.16], [-6.55, 5.04, 50.98], [-5.72, 7.52, 48.37], [-7.38, 6.69, 47.19], [-4.89, 5.86, 47.19], [-6.55, 5.03, 46.0], [-5.72, 7.52, 43.5], [-7.38, 6.69, 42.31], [-4.89, 5.86, 42.31], [-6.55, 5.03, 41.13], [-5.72, 7.52, 38.63], [-7.38, 6.69, 37.44], [-4.89, 5.86, 37.44], [-6.55, 5.03, 36.26], [-5.74, 7.56, 33.75], [-7.43, 6.75, 32.64], [-4.94, 5.89, 32.57], [-6.61, 5.11, 31.37]], "largest_force_eV_per_A": 0.058}, "notes_on_the_results": {"warnings": ["AlInAs₂'s bare levels, and so the dipole, are those of its partly filled plane, and may be far from a real surface's. So may the line-up, where the crystals hardly bond.", "r²SCAN all but closes SnO's gap, so its edges are less sure.", "The joined cell has rearranged, moving an atom of In in AlInAs₂ by 1.3 Å, and another search could end elsewhere."]}, "run_times": ["structure search with the learned potential PET-MAD and D3 (164 atoms): 286 s on 16 vCPUs (AMD EPYC).", "r²SCAN+rVV10 potentials and edges of a bulk crystal in our DFT code, 2 runs (4 atoms): 4 to 7 s each on 16 vCPUs (AMD EPYC, Intel Xeon).", "HSE06 band edges of a bulk crystal in our DFT code, 2 runs (4 atoms): 7 to 8 s each on 16 vCPUs (AMD EPYC).", "r²SCAN+rVV10 relaxation of a slab in our DFT code, 3 runs (64 to 164 atoms): 42 to 777 s each on 16 vCPUs (AMD EPYC, Intel Xeon).", "r²SCAN+rVV10 single point of a slab in our DFT code (164 atoms): 237 s on 60 vCPUs (Intel Xeon).", "r²SCAN+rVV10 single point of a slab in our DFT code, 2 runs (64 to 100 atoms): 82 to 165 s each on 16 vCPUs (AMD EPYC, Intel Xeon)."]}